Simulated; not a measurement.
{"material": "P2₁/m Nb₂Se₃(10-1) on Pnnm RuP₂(010)", "family": "metals on semiconductors and insulators", "design": {"substrate": "RuP2", "film": "Nb2Se3", "fit": 1}, "method": "One abrupt interface between two stoichiometric slabs in vacuum, at 0 K, with the film strained to the substrate. Indices are on the axes of each space group's standard setting. Each crystal was relaxed beforehand in r²SCAN+rVV10 in VASP. The learned potential PET-MAD ranked its faces and endings, and with D3 chose the arrangement, and but for magnetic metals and some other magnets set the film's thinning and inner displacements and each slab's far face, which DFT holds as they are. r²SCAN+rVV10 in our DFT code (PAW, 480 eV, dipole correction) relaxed up to 6 Å on each side of the interface, and the same atoms of each slab alone, for up to three pairs of endings. The values are those of the pair with the highest work of separation less the cost of its two cuts, which is the potential's less what the bare slabs gain in DFT. Band edges are those of the unstrained bulk crystals in HSE06, plus any spin–orbit shift from r²SCAN in VASP, lined up by the atoms' potentials in each slab's middle, and followed to the interface along any field there.", "check_against_measurements": {"summary": "The barriers were compared with published measurements on 249 pairs, whatever face was measured and with a pair's two barriers related by its measured gap, and were 0.45 eV off for electrons and 0.53 for holes (root mean square), with the largest misses on wide gaps. Their differences between two substrates under one metal beat predicting none, though for electrons only narrowly without the gaps of over 5 eV, but those between two metals on one substrate didn't: they were 0.44 eV off against 0.38, though 70% of those measured at 0.2 eV or more had the right sign. The works were compared with those of 62 pairs, mostly from liquid drops on ceramics or glass and then raised by 28% (the median by which the solid metals' calculated surface energies exceed their liquids' measured surface tensions), and were 0.76 J/m² too high on average, most of all on nitrides, SiC and diamond, and their differences were worse than predicting none (1.04 against 0.54 J/m²). The dipole is unchecked. Where two metals' barriers were calculated to differ by 0.65 eV or more, the measured difference was typically a third of that, so a ranking of metals is the calculation's, and may not hold in real contacts. The 25 electron barriers that were calculated at 0.6 eV or less, with 1.5 eV or more for holes, were 0.5 eV too low on average. About a fifth of the library was added after this comparison: most of its magnets, ordered alloys and semimetals, every crystal of over 24 atoms, and those with Pr, Nd or a noble gas. Eleven electron barriers with those metals, seven of them Cr's, were then 0.77 eV off, or 0.43 without Cr on BN, which was 2.2 eV too low. Three more were stopped unfinished.", "properties": {"electron barrier": {"bar": "missed, with an error in a change of substrate of 0.63 eV, against a bar of 0.40 and 1.31 for predicting no change", "least_change_taken_as_resolved": "0.65 eV"}, "hole barrier": {"bar": "missed, with an error in a change of substrate of 0.80 eV, against a bar of 0.40 and 1.71 for predicting no change", "least_change_taken_as_resolved": "0.8 eV"}}, "failed": {"a barrier's change between two metals on one substrate": "an error of 0.44 eV, against a bar of 0.40 and 0.38 for predicting no change", "work of separation": "an error in a change of 1.04 J/m², against a bar of 0.45 and 0.54 for predicting no change"}}, "known_limit": "Against measurements of liquid metals on crystals with a gap, this method's works of separation did worse than predicting no change. They are those of ideal, clean faces, and can be many times the measured ones, above all on diamond, SiC and nitrides.", "warnings": ["Nothing tests how far the two crystals would react in time, or whether this interface could be grown. Other faces, endings or oxygen contents can give very different values."], "caution": "Some of these results are doubtful; see the notes after them.", "substrate": {"formula": "RuP2", "space_group": "Pnnm", "lattice_lengths_A": [5.105, 5.891, 2.889], "face": "(010)", "cells_in_the_ending": 1, "outer_planes_before_relaxing": "P, Ru at 0.7 Å, P at 1.5 Å, P at 2.9 Å", "on_the_relaxed_bare_face": "each element's outermost atom lies at a depth of 0.0 Å for P and 0.9 Å for Ru", "hse06_gap_eV": 1.05, "r2scan_rvv10_gap_without_spin_orbit_coupling_eV": 0.61, "spin_orbit_coupling_included": true, "bare_ionisation_energy_eV": 6.23, "bare_electron_affinity_eV": 5.18}, "film": {"formula": "Nb2Se3", "space_group": "P2_1/m", "lattice_lengths_A": [6.554, 3.453, 9.237], "face": "(10-1)", "cells_in_the_ending": 1, "outer_planes_before_relaxing": "Se₂, NbSe at 0.6 Å, Nb₂ at 1.8 Å, NbSe at 3.1 Å", "on_the_relaxed_bare_face": "each element's outermost atom lies at a depth of 0.0 Å for Se and 1.0 Å for Nb", "note": "The lattice lengths are the unstrained crystal's, and the bare levels the strained film's.", "bare_work_function_eV": 4.81}, "fit": "3 cells of Nb₂Se₃(10-1) on 7 of RuP₂(010), with [010] along [10-3], in 103.2 Å² and 228 atoms; the film is strained by +4.5% and −4.3% in the plane and +0.0% along its normal", "values": {"electron_barrier_eV": -0.04, "hole_barrier_eV": 1.08, "work_of_separation_J_per_m2": 0.51, "shortest_distance_across_A": 2.35, "interface_dipole_eV": -0.34}, "standard_errors": {"electron_barrier_eV": 0.2, "hole_barrier_eV": 0.2, "interface_dipole_eV": 0.2}, "definitions": {"electron_barrier_eV": "The substrate's conduction edge less the Fermi level.", "hole_barrier_eV": "The Fermi level less the substrate's valence edge.", "work_of_separation_J_per_m2": "The energy to part the interface into two relaxed slabs, with the film still strained.", "shortest_distance_across_A": "The shortest distance between an atom of the substrate and one of the film.", "interface_dipole_eV": "How far joining raises the film's levels against the substrate's, from where a common vacuum level puts them.", "standard_errors": "Rough allowances for tied endings, a field in a slab, charge in r²SCAN's bands or a semimetal's gap on the k-mesh. They aren't statistical, and leave out the method's own error."}, "search": ["the learned potential PET-MAD, with D3's dispersion, relaxed 32 placings, and has a work of separation of 0.85 J/m² for this one", "RuP₂ ends, before relaxing and in one cell of its face, in P, Ru at 0.7 Å, P at 1.5 Å, P at 2.9 Å", "Nb₂Se₃ ends, before relaxing and in one cell of its face, in Se₂, NbSe at 0.6 Å, Nb₂ at 1.8 Å, NbSe at 3.1 Å"], "other_endings": [], "bonding": "shortest distance across 2.35 Å (Se–P, the film's atom first); contacts within 1.17 times their covalent radii and 0.7 Å of both atoms' shortest: Se–P 1.9 per nm² at 2.35–2.65 Å, Nb–P 1.9 per nm² at 2.67–2.73 Å, Se–Ru 2.9 per nm² at 2.84–3.04 Å", "structure": {"cell_A": [[-8.667, 5.105, 0.0], [-2.889, -10.209, 0.0], [0.0, 0.0, 48.0]], "symbols": "P Ru P P Ru P P Ru P P Ru P P Ru P P Ru P P Ru P P Ru P P Ru P P Ru P P Ru P P Ru P P Ru P P Ru P P Ru P P Ru P P Ru P P Ru P P Ru P P Ru P P Ru P P Ru P P Ru P P Ru P P Ru P P Ru P P Ru P P Ru P P Ru P P Ru P P Ru P P Ru P P Ru P P Ru P P Ru P P Ru P P Ru P P Ru P P Ru P P Ru P P Ru P P Ru P P Ru P P Ru P P Ru P P Ru P P Ru P P Ru P P Ru P P Ru P P Ru P P Ru P P Ru P P Ru P P Ru P P Ru P Se Se Se Nb Nb Nb Nb Se Se Se Se Se Se Nb Nb Nb Nb Se Se Se Se Se Se Nb Nb Nb Nb Se Se Se Se Se Se Nb Nb Nb Nb Se Se Se Se Se Se Nb Nb Nb Nb Se Se Se Se Se Se Nb Nb Nb Nb Se Se Se", "substrate_atoms": 168, "positions_from_the_learned_potential_A": [[-8.67, -0.81, 7.29], [-7.22, -2.52, 8.09], [-8.67, -4.25, 8.75], [-7.22, -1.72, 10.18], [-8.67, -5.1, 10.96], [-7.22, -3.39, 11.67], [-8.67, -0.83, 13.14], [-7.22, -2.55, 13.88], [-8.67, -4.28, 14.63], [-7.22, -1.72, 16.08], [-8.67, -5.1, 16.83], [-7.22, -3.38, 17.57], [-8.67, -0.83, 19.03], [-7.22, -2.55, 19.77], [-8.67, -4.28, 20.52], [-7.22, -1.72, 21.98], [-8.67, -5.1, 22.72], [-7.22, -3.38, 23.46], [-8.66, -0.82, 24.94], [-7.23, -2.54, 25.66], [-8.66, -4.28, 26.39], [-7.25, -1.61, 27.82], [-8.68, -5.06, 28.49], [-7.29, -3.35, 29.1], [-8.67, 4.3, 7.29], [-7.22, 2.59, 8.09], [-8.67, 0.86, 8.75], [-7.22, 3.39, 10.18], [-8.67, 0.0, 10.96], [-7.22, 1.72, 11.67], [-8.67, 4.28, 13.14], [-7.22, 2.55, 13.88], [-8.67, 0.83, 14.63], [-7.22, 3.38, 16.08], [-8.67, -0.0, 16.83], [-7.22, 1.72, 17.57], [-8.67, 4.28, 19.03], [-7.22, 2.55, 19.77], [-8.67, 0.83, 20.52], [-7.22, 3.38, 21.98], [-8.67, -0.0, 22.72], [-7.22, 1.72, 23.46], [-8.67, 4.27, 24.93], [-7.23, 2.56, 25.66], [-8.66, 0.84, 26.44], [-7.23, 3.45, 27.8], [-8.64, 0.13, 28.59], [-7.23, 1.92, 29.33], [-5.78, -0.81, 7.29], [-4.34, -2.52, 8.09], [-5.78, -4.25, 8.75], [-4.33, -1.72, 10.18], [-5.78, -5.1, 10.96], [-4.33, -3.39, 11.67], [-5.78, -0.83, 13.14], [-4.33, -2.55, 13.88], [-5.78, -4.28, 14.63], [-4.33, -1.72, 16.08], [-5.78, -5.1, 16.83], [-4.33, -3.38, 17.57], [-5.78, -0.83, 19.03], [-4.33, -2.55, 19.77], [-5.78, -4.28, 20.52], [-4.33, -1.72, 21.98], [-5.78, -5.1, 22.72], [-4.33, -3.38, 23.46], [-5.78, -0.82, 24.93], [-4.34, -2.54, 25.65], [-5.78, -4.27, 26.41], [-4.32, -1.64, 27.8], [-5.77, -4.98, 28.57], [-4.27, -3.33, 29.19], [-8.67, -5.91, 7.29], [-7.22, -7.62, 8.09], [-5.78, 0.86, 8.75], [-7.22, -6.82, 10.18], [-5.78, 0.0, 10.96], [-4.33, 1.72, 11.67], [-8.67, -5.93, 13.14], [-7.22, -7.66, 13.88], [-5.78, 0.83, 14.63], [-7.22, -6.83, 16.08], [-5.78, -0.0, 16.83], [-4.33, 1.72, 17.57], [-8.67, -5.93, 19.03], [-7.22, -7.66, 19.77], [-5.78, 0.83, 20.52], [-7.22, -6.83, 21.98], [-5.78, -0.0, 22.72], [-4.33, 1.72, 23.46], [-8.66, -5.94, 24.92], [-4.33, 2.55, 25.68], [-5.79, 0.84, 26.43], [-7.22, -6.79, 27.88], [-5.76, 0.05, 28.57], [-4.32, 1.74, 29.28], [-2.89, -0.81, 7.29], [-1.45, -2.52, 8.09], [-2.89, -4.25, 8.75], [-1.44, -1.72, 10.18], [-2.89, -5.1, 10.96], [-1.44, -3.39, 11.67], [-2.89, -0.83, 13.14], [-1.44, -2.55, 13.88], [-2.89, -4.28, 14.63], [-1.44, -1.72, 16.08], [-2.89, -5.1, 16.83], [-1.44, -3.38, 17.57], [-2.89, -0.83, 19.03], [-1.44, -2.55, 19.77], [-2.89, -4.28, 20.52], [-1.44, -1.72, 21.98], [-2.89, -5.1, 22.72], [-1.44, -3.38, 23.46], [-2.89, -0.84, 24.91], [-1.45, -2.56, 25.67], [-2.9, -4.3, 26.38], [-1.48, -1.62, 27.81], [-2.89, -5.11, 28.5], [-1.53, -3.38, 29.08], [-5.78, -5.91, 7.29], [-4.34, -7.62, 8.09], [-2.89, 0.86, 8.75], [-4.33, -6.82, 10.18], [-2.89, 0.0, 10.96], [-4.33, -8.49, 11.67], [-5.78, -5.93, 13.14], [-4.33, -7.66, 13.88], [-2.89, 0.83, 14.63], [-4.33, -6.83, 16.08], [-2.89, -0.0, 16.83], [-4.33, -8.48, 17.57], [-5.78, -5.93, 19.03], [-4.33, -7.66, 19.77], [-2.89, 0.83, 20.52], [-4.33, -6.83, 21.98], [-2.89, -0.0, 22.72], [-4.33, -8.48, 23.46], [-5.79, -5.93, 24.93], [-4.35, -7.65, 25.65], [-2.89, 0.83, 26.39], [-4.39, -6.79, 27.81], [-2.89, 0.07, 28.5], [-4.41, -8.42, 29.24], [-2.89, -5.91, 7.29], [-10.11, -2.52, 8.09], [-2.89, -9.35, 8.75], [-10.11, -1.72, 10.18], [-11.55, -5.1, 10.96], [-10.11, -3.39, 11.67], [-2.89, -5.93, 13.14], [-10.11, -2.55, 13.88], [-2.89, -9.38, 14.63], [-10.11, -1.72, 16.08], [0.0, 0.0, 16.83], [-10.11, -3.38, 17.57], [-2.89, -5.93, 19.03], [-10.11, -2.55, 19.77], [-2.89, -9.38, 20.52], [-10.11, -1.72, 21.98], [0.0, 0.0, 22.72], [-10.11, -3.38, 23.46], [-2.89, -5.95, 24.91], [-10.1, -2.54, 25.64], [-2.89, -9.37, 26.41], [-10.06, -1.66, 27.8], [-2.91, -10.12, 28.52], [-10.12, -3.35, 29.14], [-7.88, -2.23, 40.58], [-4.44, -0.36, 40.71], [-7.01, -7.17, 40.18], [-4.59, -6.4, 39.75], [-5.64, -1.87, 39.02], [-5.58, 1.0, 38.85], [-6.59, -6.42, 37.68], [-4.14, -5.6, 37.43], [-6.77, -0.52, 37.2], [-3.38, 1.21, 37.05], [-6.52, -6.35, 34.81], [-5.96, -2.87, 34.72], [-5.69, 0.57, 34.21], [-3.22, 1.25, 34.22], [-4.21, -6.15, 33.07], [-7.04, -1.47, 32.95], [-5.21, 1.45, 31.7], [-5.64, -8.04, 31.9], [-5.53, -4.9, 31.29], [-5.02, -1.13, 31.18], [-4.99, -3.93, 40.58], [-1.55, -2.06, 40.71], [-4.12, -8.87, 40.18], [-10.37, -2.99, 39.75], [-2.75, -3.57, 39.02], [-2.69, -0.7, 38.85], [-3.7, -8.12, 37.68], [-9.92, -2.19, 37.43], [-3.88, -2.22, 37.2], [-0.49, -0.5, 37.05], [-3.59, -8.04, 34.85], [-3.22, -4.47, 34.69], [-2.89, -1.26, 34.32], [-0.48, -0.4, 34.11], [-10.27, -2.68, 33.0], [-4.34, -3.16, 32.77], [-2.52, -0.33, 31.99], [-2.9, -9.94, 31.66], [-2.61, -6.29, 31.1], [-1.9, -2.78, 31.32], [-2.1, -5.64, 40.58], [-7.33, 1.34, 40.71], [-9.9, -5.46, 40.18], [-7.48, -4.7, 39.75], [-8.53, -0.17, 39.02], [-8.47, 2.71, 38.85], [-9.48, -4.71, 37.68], [-7.03, -3.89, 37.43], [-9.66, 1.18, 37.2], [-6.27, 2.91, 37.05], [-9.44, -4.63, 34.75], [-8.97, -1.2, 34.65], [-8.59, 2.22, 34.24], [-6.17, 3.05, 33.97], [-7.2, -4.38, 33.08], [-1.49, -4.9, 32.91], [-7.92, 2.86, 31.81], [-8.54, -6.23, 31.52], [-8.24, -2.92, 31.34], [-8.08, 0.26, 31.34]], "relaxed_positions_A": [[-8.67, -0.81, 7.29], [-7.22, -2.52, 8.09], [-8.67, -4.25, 8.75], [-7.22, -1.72, 10.18], [-8.67, -5.1, 10.96], [-7.22, -3.39, 11.67], [-8.67, -0.83, 13.14], [-7.22, -2.55, 13.88], [-8.67, -4.28, 14.63], [-7.22, -1.72, 16.08], [-8.67, -5.1, 16.83], [-7.22, -3.38, 17.57], [-8.67, -0.83, 19.03], [-7.22, -2.55, 19.77], [-8.67, -4.28, 20.52], [-7.22, -1.72, 21.98], [-8.67, -5.1, 22.72], [-7.22, -3.38, 23.46], [-8.66, -0.83, 24.92], [-7.23, -2.55, 25.66], [-8.66, -4.29, 26.39], [-7.26, -1.66, 27.84], [-8.67, -5.06, 28.48], [-7.25, -3.35, 29.19], [-8.67, 4.3, 7.29], [-7.22, 2.59, 8.09], [-8.67, 0.86, 8.75], [-7.22, 3.39, 10.18], [-8.67, 0.0, 10.96], [-7.22, 1.72, 11.67], [-8.67, 4.28, 13.14], [-7.22, 2.55, 13.88], [-8.67, 0.83, 14.63], [-7.22, 3.38, 16.08], [-8.67, 0.0, 16.83], [-7.22, 1.72, 17.57], [-8.67, 4.28, 19.03], [-7.22, 2.55, 19.77], [-8.67, 0.83, 20.52], [-7.22, 3.38, 21.98], [-8.67, 0.0, 22.72], [-7.22, 1.72, 23.46], [-8.67, 4.26, 24.91], [-7.23, 2.55, 25.66], [-8.66, 0.83, 26.43], [-7.22, 3.45, 27.8], [-8.62, 0.13, 28.61], [-7.26, 1.93, 29.35], [-5.78, -0.81, 7.29], [-4.34, -2.52, 8.09], [-5.78, -4.25, 8.75], [-4.33, -1.72, 10.18], [-5.78, -5.1, 10.96], [-4.33, -3.39, 11.67], [-5.78, -0.83, 13.14], [-4.33, -2.55, 13.88], [-5.78, -4.28, 14.63], [-4.33, -1.72, 16.08], [-5.78, -5.1, 16.83], [-4.33, -3.38, 17.57], [-5.78, -0.83, 19.03], [-4.33, -2.55, 19.77], [-5.78, -4.28, 20.52], [-4.33, -1.72, 21.98], [-5.78, -5.1, 22.72], [-4.33, -3.38, 23.46], [-5.78, -0.84, 24.91], [-4.34, -2.55, 25.64], [-5.78, -4.28, 26.41], [-4.34, -1.67, 27.8], [-5.75, -5.0, 28.55], [-4.27, -3.32, 29.24], [-8.67, -5.91, 7.29], [-7.22, -7.62, 8.09], [-5.78, 0.86, 8.75], [-7.22, -6.82, 10.18], [-5.78, 0.0, 10.96], [-4.33, 1.72, 11.67], [-8.67, -5.93, 13.14], [-7.22, -7.66, 13.88], [-5.78, 0.83, 14.63], [-7.22, -6.83, 16.08], [-5.78, 0.0, 16.83], [-4.33, 1.72, 17.57], [-8.67, -5.93, 19.03], [-7.22, -7.66, 19.77], [-5.78, 0.83, 20.52], [-7.22, -6.83, 21.98], [-5.78, 0.0, 22.72], [-4.33, 1.72, 23.46], [-8.66, -5.96, 24.91], [-4.33, 2.54, 25.68], [-5.79, 0.83, 26.42], [-7.21, -6.81, 27.92], [-5.78, 0.03, 28.53], [-4.4, 1.7, 29.37], [-2.89, -0.81, 7.29], [-1.45, -2.52, 8.09], [-2.89, -4.25, 8.75], [-1.44, -1.72, 10.18], [-2.89, -5.1, 10.96], [-1.44, -3.39, 11.67], [-2.89, -0.83, 13.14], [-1.44, -2.55, 13.88], [-2.89, -4.28, 14.63], [-1.44, -1.72, 16.08], [-2.89, -5.1, 16.83], [-1.44, -3.38, 17.57], [-2.89, -0.83, 19.03], [-1.44, -2.55, 19.77], [-2.89, -4.28, 20.52], [-1.44, -1.72, 21.98], [-2.89, -5.1, 22.72], [-1.44, -3.38, 23.46], [-2.89, -0.84, 24.91], [-1.45, -2.57, 25.68], [-2.9, -4.3, 26.4], [-1.49, -1.62, 27.83], [-2.89, -5.12, 28.51], [-1.54, -3.39, 29.14], [-5.78, -5.91, 7.29], [-4.34, -7.62, 8.09], [-2.89, 0.86, 8.75], [-4.33, -6.82, 10.18], [-2.89, 0.0, 10.96], [-4.33, -8.49, 11.67], [-5.78, -5.93, 13.14], [-4.33, -7.66, 13.88], [-2.89, 0.83, 14.63], [-4.33, -6.83, 16.08], [-2.89, 0.0, 16.83], [-4.33, -8.48, 17.57], [-5.78, -5.93, 19.03], [-4.33, -7.66, 19.77], [-2.89, 0.83, 20.52], [-4.33, -6.83, 21.98], [-2.89, 0.0, 22.72], [-4.33, -8.48, 23.46], [-5.79, -5.94, 24.92], [-4.34, -7.65, 25.64], [-2.89, 0.84, 26.4], [-4.38, -6.82, 27.84], [-2.9, 0.08, 28.51], [-4.36, -8.44, 29.31], [-2.89, -5.91, 7.29], [-10.11, -2.52, 8.09], [-2.89, -9.35, 8.75], [-10.11, -1.72, 10.18], [-11.55, -5.1, 10.96], [-10.11, -3.39, 11.67], [-2.89, -5.93, 13.14], [-10.11, -2.55, 13.88], [-2.89, -9.38, 14.63], [-10.11, -1.72, 16.08], [0.0, 0.0, 16.83], [-10.11, -3.38, 17.57], [-2.89, -5.93, 19.03], [-10.11, -2.55, 19.77], [-2.89, -9.38, 20.52], [-10.11, -1.72, 21.98], [0.0, 0.0, 22.72], [-10.11, -3.38, 23.46], [-2.89, -5.95, 24.9], [-10.1, -2.54, 25.65], [-2.9, -9.37, 26.39], [-10.07, -1.7, 27.85], [-2.91, -10.13, 28.48], [-10.12, -3.37, 29.27], [-7.89, -2.27, 40.78], [-4.45, -0.4, 40.9], [-7.02, -7.2, 40.37], [-4.6, -6.43, 39.94], [-5.65, -1.9, 39.22], [-5.59, 0.97, 39.04], [-6.6, -6.45, 37.87], [-4.15, -5.63, 37.62], [-6.78, -0.55, 37.4], [-3.39, 1.17, 37.24], [-6.53, -6.38, 35.02], [-6.0, -2.88, 34.93], [-5.7, 0.55, 34.38], [-3.21, 1.25, 34.37], [-4.22, -6.17, 33.27], [-7.03, -1.5, 33.09], [-5.19, 1.41, 31.91], [-5.64, -8.05, 32.04], [-5.47, -4.87, 31.42], [-4.94, -1.18, 31.31], [-5.0, -3.97, 40.78], [-1.56, -2.1, 40.9], [-4.13, -8.9, 40.37], [-10.37, -3.03, 39.94], [-2.76, -3.6, 39.22], [-2.7, -0.73, 39.04], [-3.71, -8.15, 37.87], [-9.93, -2.23, 37.62], [-3.89, -2.25, 37.4], [-0.5, -0.53, 37.24], [-3.62, -8.04, 35.07], [-3.17, -4.47, 34.84], [-2.89, -1.25, 34.49], [-0.48, -0.38, 34.27], [-10.34, -2.71, 33.24], [-4.39, -3.15, 32.99], [-2.46, -0.33, 32.14], [-2.83, -9.95, 31.83], [-2.6, -6.37, 31.27], [-1.85, -2.8, 31.39], [-2.11, -5.67, 40.78], [-7.34, 1.31, 40.9], [-9.9, -5.5, 40.37], [-7.49, -4.73, 39.94], [-8.53, -0.2, 39.22], [-8.47, 2.67, 39.04], [-9.49, -4.75, 37.87], [-7.04, -3.93, 37.62], [-9.66, 1.15, 37.4], [-6.28, 2.87, 37.24], [-9.46, -4.67, 34.94], [-8.97, -1.2, 34.8], [-8.59, 2.21, 34.3], [-6.15, 3.05, 34.09], [-7.09, -4.45, 33.27], [-1.47, -4.93, 33.03], [-7.82, 2.79, 31.87], [-8.45, -6.27, 31.67], [-8.29, -3.01, 31.61], [-8.03, 0.19, 31.38]], "largest_force_eV_per_A": 0.074}, "notes_on_the_results": {"warnings": ["The Fermi level has reached r²SCAN's own conduction band, whose carriers hold it back, so the barriers are less sure. The edges are read just behind the relaxed atoms.", "A negative barrier's size isn't reliable, since the edges were corrected after the charge had settled, and the k-mesh misses the band's extremum. It means that there is little or no barrier, and that the other is about the gap."]}, "run_times": ["structure search with the learned potential PET-MAD and D3 (228 atoms): 435 s on 16 vCPUs (AMD EPYC).", "r²SCAN+rVV10 potentials and edges of a bulk crystal in our DFT code (6 atoms): 6 s on 16 vCPUs (AMD EPYC).", "HSE06 band edges of a bulk crystal in our DFT code (6 atoms): 5 s on 16 vCPUs (AMD EPYC).", "r²SCAN+rVV10 relaxation of a slab in our DFT code, 3 runs (60 to 228 atoms): 226 to 845 s each on 16 vCPUs (AMD EPYC).", "r²SCAN+rVV10 single point of a slab in our DFT code (228 atoms): 374 s on 60 vCPUs (Intel Xeon).", "r²SCAN+rVV10 single point of a slab in our DFT code, 2 runs (60 to 168 atoms): 91 to 325 s each on 16 vCPUs (AMD EPYC)."]}